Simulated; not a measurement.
{"property": "segregation of a dopant, solute or vacancy to a planar fault", "host": "InSb", "host_structure": "zinc-blende", "fault": "intrinsic stacking fault on (1 1 1)", "guest": "Sn on a site of In, at a charge of +1", "series": ["Guests on sites of In at the intrinsic stacking fault on (1 1 1) in zinc-blende InSb"], "definition": "A segregation energy is that of the cell with the guest at a site, less that with it at the reference, 8.1 Å from the fault's middle. A negative one means that the fault binds the guest. The cell has a uniform background of opposite charge, and no free carriers. The record is for this charge alone, which needn't be the stable one. The fault is polar: in r²SCAN an electron's potential energy steps by +0.004 eV across it, as the height rises towards the cation face. So a positive guest lies 0.004 eV higher anywhere below the fault, until free carriers screen the step. Its energies are shifted to count from the crystal on the other side, with the repeated cell's own field taken out. Every method takes r²SCAN's step, so they agree more than they otherwise would. ", "method": "r²SCAN in VASP 6.6.1, with plane waves and PAW, in a fixed periodic cell of 120 sites, in which the faults lie 19 Å apart and the guest 16.1 Å from its images. The learned potential PET-MAD, which knows no charge, relaxed 20 starts, with the guest or its neighbours pushed off each site. r²SCAN relaxed every atom, from each ideal site, shaken and without symmetry. It took the PAW files Sb_GW, In and Sn_d, and our own optimiser moved the atoms. Any Bader charges are critic2's, on VASP's grid, and any moments are within the PAW spheres. The plane waves had a cutoff of 350 eV, with Gaussian smearing of 0.01 eV, and energies are taken to zero width. The k-mesh was 2×2×1, shifted off Γ. Each final structure was run with and without spin, unless it had closed shells and a gap of over 0.4 eV, and the lower state kept. HSE06 and PBEsol repeated the main sites as single points on r²SCAN's structures, at 350 and 350 eV. The structures were scaled by 0.996 for PBEsol, which brings the pure host to that functional's own volume. HSE06 began from r²SCAN's spin, at the one k-point (¼, ¼, ¼) and with a coarser grid for the orbitals, and its energies add r²SCAN's change from those to its own mesh and grid. There is no spin–orbit coupling, and no vibration or temperature. Neighbours are listed out to 3.47 Å, or to 1.22 times the nearest one's distance if that is more. The clean fault's and the perfect crystal's values are from smaller cells, with their own meshes and cutoffs. VASP's warning BRMIX is harmless where it comes from starting a charged cell with neutral atoms' densities.", "known_errors": "No segregation energy has been checked against a measurement. Wider or longer cells moved ten guests' energies by 0.003 eV (3%) on average, and at most by 0.019. A search with about three times the starts, and harder shakes, changed one of 32 cases drawn at random by over 0.01 eV: an interstitial H, by 0.08. None of those guests had a lone pair. Any checks and tests that are quoted were made in another program, our DFT code, on like cells. On 33 cases in semiconductors, the two programs' segregation energies differed on average by 0.005 eV (2%) in r²SCAN and 0.004 (2%) in HSE06, and at most by 0.04 of 1.5 eV.", "segregation_energy_on_the_site_nearest_the_fault's_middle_eV": {"r2SCAN": -0.003, "HSE06": -0.002, "PBEsol": -0.003}, "agreement": "Every method is within 0.01 of zero.", "sites": [{"height_ang": 0.48, "segregation_energy_eV": {"r2SCAN": -0.003, "HSE06": -0.002, "PBEsol": -0.003}, "r2SCAN": {"without_the_guest": {"stacking": "hexagonal", "neighbours_ang": "3 Sb at 2.844, 1 Sb at 2.854"}, "neighbours_ang": "3 Sb at 2.851, 1 Sb at 2.866", "move_off_the_site_ang": 0.0, "bader_charge_e": 0.4, "gap_on_a_mesh_that_misses_the_band_edges_eV": 1.06}}, {"height_ang": -3.33, "segregation_energy_eV": {"r2SCAN": 0.006, "HSE06": 0.009, "PBEsol": 0.006}, "r2SCAN": {"without_the_guest": {"stacking": "hexagonal", "neighbours_ang": "3 Sb at 2.843, 1 Sb at 2.855"}, "neighbours_ang": "3 Sb at 2.854, 1 Sb at 2.867", "move_off_the_site_ang": 0.0, "bader_charge_e": 0.4, "gap_on_a_mesh_that_misses_the_band_edges_eV": 1.06}}, {"height_ang": 4.28, "segregation_energy_eV": {"r2SCAN": 0.002}, "r2SCAN": {"without_the_guest": {"stacking": "cubic", "neighbours_ang": "4 Sb at 2.843"}, "neighbours_ang": "4 Sb at 2.852", "move_off_the_site_ang": 0.0, "bader_charge_e": 0.4, "gap_on_a_mesh_that_misses_the_band_edges_eV": 1.07}}, {"height_ang": -7.12, "segregation_energy_eV": {"r2SCAN": 0.007}, "r2SCAN": {"without_the_guest": {"stacking": "cubic", "neighbours_ang": "4 Sb at 2.842"}, "neighbours_ang": "4 Sb at 2.854", "move_off_the_site_ang": 0.0, "bader_charge_e": 0.4, "gap_on_a_mesh_that_misses_the_band_edges_eV": 1.08}}, {"height_ang": 8.07, "role": "the reference", "stands_at_eV": 0.0, "r2SCAN": {"without_the_guest": {"stacking": "cubic", "neighbours_ang": "4 Sb at 2.842"}, "neighbours_ang": "4 Sb at 2.852", "move_off_the_site_ang": 0.0, "bader_charge_e": 0.4, "gap_on_a_mesh_that_misses_the_band_edges_eV": 1.05}}], "clean_fault_r2SCAN": {"energy_mJ_per_m2": 34.8, "expansion_along_the_normal_ang": 0.02, "volume_for_each_site_ang3": 35.42}, "perfect_crystal_r2SCAN": {"space_group": "F-43m (216)", "unstrained_cell_to_which_the_indices_refer": {"a_ang": 6.566, "b_ang": 6.566, "c_ang": 6.566, "alpha": 90.0, "beta": 90.0, "gamma": 90.0}, "bulk_modulus_at_fixed_shape_and_sites_GPa": 43, "unstrained_gap_on_its_own_denser_mesh_eV": 0.0}, "structures_r2SCAN": {"about": "The atoms are those nearest the guest, in Å from it, with z along the fault's normal.", "cell_ang": [[13.928, -8.041, 0.0], [0.0, 16.083, 0.0], [0.0, 0.0, 18.974]], "at_a_height_of_0.48_ang": ["Sn 0.000 0.000 0.000", "Sb -2.326 -1.342 -0.956", "Sb -0.001 2.687 -0.955", "Sb 2.328 -1.343 -0.957", "Sb 0.000 0.002 2.866", "In -2.300 -4.048 0.021", "In 2.300 -4.048 0.021", "In 2.356 4.017 0.021", "In 4.657 0.033 0.020", "In -4.657 0.033 0.020", "In -2.356 4.017 0.020", "In -2.351 -1.355 3.792", "In 2.354 -1.356 3.790", "In 0.001 2.718 3.791", "In -2.310 -1.332 -3.841", "In 0.000 2.670 -3.840", "In 2.312 -1.333 -3.841", "Sb 0.001 0.002 -4.787"], "at_the_reference": ["Sn 0.000 0.000 0.000", "Sb -0.001 0.002 2.852", "Sb 2.328 1.346 -0.950", "Sb -2.329 1.346 -0.950", "Sb -0.001 -2.690 -0.951", "In -2.353 -1.358 3.779", "In 2.352 -1.357 3.779", "In 0.001 -2.658 -3.822", "In 0.000 2.718 3.780", "In -2.303 1.331 -3.822", "In 2.304 1.332 -3.822", "In 4.657 -0.028 0.021", "In -2.354 -4.019 0.021", "In 2.354 -4.018 0.021", "In -4.656 -0.027 0.021", "In 2.305 4.049 0.021", "In -2.304 4.049 0.021"]}, "run_times": ["r²SCAN relaxation of the perfect crystal, in VASP (2 atoms): 174 s on 16 vCPUs (AMD EPYC).", "r²SCAN relaxation of a fault, with single points of it and of the perfect crystal, in VASP, 2 runs (10 to 28 atoms): 151 to 492 s each on 32 vCPUs (Intel Xeon).", "a search of a guest's sites and forms on the learned potential PET-MAD (120 atoms): 71 s on 16 vCPUs (AMD EPYC).", "r²SCAN runs of the wide cell without a guest, in VASP, 2 runs (120 atoms): 401 to 1,441 s each on 32 vCPUs (AMD EPYC, Intel Xeon).", "r²SCAN relaxation and single point of a guest at one site, in VASP, 5 runs (120 atoms): 731 to 1,269 s each on 32 vCPUs (AMD EPYC, Intel Xeon).", "HSE06 single points on r²SCAN's structures, in VASP, 3 runs (120 atoms): 1,141 to 1,477 s each on 32 vCPUs (AMD EPYC).", "PBEsol search for the perfect crystal's volume, in VASP (2 atoms): 21 s on 16 vCPUs (Intel Xeon).", "PBEsol single points on r²SCAN's structures, in VASP, 3 runs (120 atoms): 250 to 286 s each on 32 vCPUs (AMD EPYC, Intel Xeon)."]}